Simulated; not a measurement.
{"formula": "FrTiTe2", "space_group": "C2/c", "property": "a calculation that gave no result", "of": {"calculation": "a fit to the energies of spin orders", "settings": {"transition": "Curie"}}, "method": {"name": "a fit to the energies of spin orders, for the crystal as relaxed in r²SCAN+rVV10", "program": "The DFT code for the ground state"}, "notes": ["The remaining notes are on the crystal's structure and ground state.", "Nearly all the compounds of Fr from which the hull is built are copies of like elements' compounds, so a missing competing phase is likelier than usual.", "Without a U, the gap in r²SCAN+rVV10 of a compound with moments on an open d shell can be several times too narrow.", "r²SCAN+rVV10 can choose the wrong magnetic order, or give one to a crystal that really has none."], "caution": "The crystal's structure or ground state is in some doubt; see the notes after the results.", "structure": {"cell": {"a": 8.22, "b": 13.695, "c": 6.486, "beta": 113.11}, "sites": [["Fr", "4e", 0, 0.145, 0.25], ["Ti", "4e", 0, 0.5018, 0.25], ["Te", "8f", 0.199, 0.3908, 0.1023]], "relaxed_in": "r²SCAN+rVV10", "starting_structure": "a guess, made by putting other elements into another crystal's structure, with its cell estimated from like compounds, by learned potentials and a fit to DFT's volumes"}, "ground_state": {"method": "r²SCAN+rVV10", "program": "dft", "energy_above_hull_meV_per_atom": 0, "magnetic_order": "ferromagnetic", "kind_of_order_is_decided_in_this_method": false}, "notes_on_the_results": {"notes": ["The calculation in r²SCAN+rVV10 gave no ordering temperature. The couplings were to be fitted to the energies of collinear orders. 11 runs were made, in cells of up to 16 atoms, of which 5 are left out, for moments that changed their sizes or directions. The k-meshes have 30 to 60 points. That leaves too few to fix the couplings, so there are no values. Spins that turn over or change size with their order don't follow a Heisenberg model.", "The remaining notes are on the crystal's structure and ground state.", "The magnetic order is undecided, since the lowest states are too close to rank with confidence."]}, "run_times": {"this_calculation": ["r²SCAN+rVV10 single point, 3 runs (8 atoms, 60 k-points, spin-polarised): 97 s to 3.4 min each on 4 vCPUs (Intel Xeon), summing to 8.3 min.", "r²SCAN+rVV10 single point, 13 runs (16 atoms, spin-polarised): from 37 s to 3.4 min (both of those: 40 k-points) on 16 vCPUs, summing to 21 min.", "Together these used 6.1 vCPU-hours."]}}